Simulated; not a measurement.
{"material": "Fm-3m LaH₂(111) on P6₃/mmc BN(0001)", "family": "metals on semiconductors and insulators", "design": {"substrate": "BN", "film": "LaH2", "fit": 1}, "method": "One abrupt interface between two stoichiometric slabs in vacuum, at 0 K, with the film strained to the substrate. Indices are on the axes of each space group's standard setting. Each crystal was relaxed beforehand in r²SCAN+rVV10 in VASP. The learned potential PET-MAD ranked its faces and endings, and with D3 chose the arrangement, and but for magnetic metals and some other magnets set the film's thinning and inner displacements and each slab's far face, which DFT holds as they are. r²SCAN+rVV10 in our DFT code (PAW, 480 eV, dipole correction) relaxed up to 6 Å on each side of the interface, and the same atoms of each slab alone, for up to three pairs of endings. The values are those of the pair with the highest work of separation less the cost of its two cuts, which is the potential's less what the bare slabs gain in DFT. Band edges are those of the unstrained bulk crystals in HSE06, plus any spin–orbit shift from r²SCAN in VASP, lined up by the atoms' potentials in each slab's middle, and followed to the interface along any field there.", "check_against_measurements": {"summary": "The barriers were compared with published measurements on 249 pairs, whatever face was measured and with a pair's two barriers related by its measured gap, and were 0.45 eV off for electrons and 0.53 for holes (root mean square), with the largest misses on wide gaps. Their differences between two substrates under one metal beat predicting none, though for electrons only narrowly without the gaps of over 5 eV, but those between two metals on one substrate didn't: they were 0.44 eV off against 0.38, though 70% of those measured at 0.2 eV or more had the right sign. The works were compared with those of 62 pairs, mostly from liquid drops on ceramics or glass and then raised by 28% (the median by which the solid metals' calculated surface energies exceed their liquids' measured surface tensions), and were 0.76 J/m² too high on average, most of all on nitrides, SiC and diamond, and their differences were worse than predicting none (1.04 against 0.54 J/m²). The dipole is unchecked. Where two metals' barriers were calculated to differ by 0.65 eV or more, the measured difference was typically a third of that, so a ranking of metals is the calculation's, and may not hold in real contacts. The 25 electron barriers that were calculated at 0.6 eV or less, with 1.5 eV or more for holes, were 0.5 eV too low on average. About a fifth of the library was added after this comparison: most of its magnets, ordered alloys and semimetals, every crystal of over 24 atoms, and those with Pr, Nd or a noble gas. Eleven electron barriers with those metals, seven of them Cr's, were then 0.77 eV off, or 0.43 without Cr on BN, which was 2.2 eV too low. Three more were stopped unfinished.", "properties": {"electron barrier": {"bar": "missed, with an error in a change of substrate of 0.63 eV, against a bar of 0.40 and 1.31 for predicting no change", "least_change_taken_as_resolved": "0.65 eV"}, "hole barrier": {"bar": "missed, with an error in a change of substrate of 0.80 eV, against a bar of 0.40 and 1.71 for predicting no change", "least_change_taken_as_resolved": "0.8 eV"}}, "failed": {"a barrier's change between two metals on one substrate": "an error of 0.44 eV, against a bar of 0.40 and 0.38 for predicting no change", "work of separation": "an error in a change of 1.04 J/m², against a bar of 0.45 and 0.54 for predicting no change"}}, "known_limit": "Against measurements of liquid metals on crystals with a gap, this method's works of separation did worse than predicting no change. They are those of ideal, clean faces, and can be many times the measured ones, above all on diamond, SiC and nitrides.", "warnings": ["Nothing tests how far the two crystals would react in time, or whether this interface could be grown. Other faces, endings or oxygen contents can give very different values."], "substrate": {"formula": "BN", "space_group": "P6_3/mmc", "lattice_lengths_A": [2.502, 2.502, 6.471], "face": "(0001)", "cells_in_the_ending": 1, "outer_planes_before_relaxing": "BN, BN at 3.2 Å", "on_the_relaxed_bare_face": "each element's outermost atom lies at a depth of 0.0 Å for B and 0.0 Å for N", "hse06_gap_eV": 5.52, "r2scan_rvv10_gap_without_spin_orbit_coupling_eV": 4.72, "spin_orbit_coupling_included": false, "bare_ionisation_energy_eV": 6.58, "bare_electron_affinity_eV": 1.07}, "film": {"formula": "LaH2", "space_group": "Fm-3m", "lattice_lengths_A": [5.651, 5.651, 5.651], "face": "(111)", "cells_in_the_ending": 1, "outer_planes_before_relaxing": "H, La at 0.8 Å, H at 1.6 Å", "on_the_relaxed_bare_face": "each element's outermost atom lies at a depth of 0.0 Å for H and 1.0 Å for La", "note": "The lattice lengths are the unstrained crystal's, and the bare levels the strained film's.", "bare_work_function_eV": 2.82}, "fit": "3 cells of LaH₂(111) on 7 of BN(0001), with [1-21] along [5-4-10], in 38.0 Å² and 120 atoms; the film is strained by −4.3% and −4.3% in the plane and +2.1% along its normal", "values": {"electron_barrier_eV": 1.3, "hole_barrier_eV": 4.21, "work_of_separation_J_per_m2": 0.34, "shortest_distance_across_A": 2.81, "interface_dipole_eV": 0.45}, "standard_errors": {}, "definitions": {"electron_barrier_eV": "The substrate's conduction edge less the Fermi level.", "hole_barrier_eV": "The Fermi level less the substrate's valence edge.", "work_of_separation_J_per_m2": "The energy to part the interface into two relaxed slabs, with the film still strained.", "shortest_distance_across_A": "The shortest distance between an atom of the substrate and one of the film.", "interface_dipole_eV": "How far joining raises the film's levels against the substrate's, from where a common vacuum level puts them."}, "search": ["the learned potential PET-MAD, with D3's dispersion, relaxed 32 placings, and has a work of separation of 0.39 J/m² for this one", "BN ends, before relaxing and in one cell of its face, in BN, BN at 3.2 Å", "LaH₂ ends, before relaxing and in one cell of its face, in H, La at 0.8 Å, H at 1.6 Å"], "other_endings": [], "bonding": "shortest distance across 2.81 Å (H–B, the film's atom first); contacts within 1.17 times their covalent radii and 0.7 Å of both atoms' shortest: none", "structure": {"cell_A": [[-1.251, 6.501, 0.0], [-5.005, -4.334, 0.0], [0.0, 0.0, 44.8]], "symbols": "B N B N B N B N B N B N B N B N B N B N B N B N B N B N B N B N B N B N B N B N B N B N B N B N B N B N B N B N B N B N B N B N B N B N B N B N B N B N B N B N B N B N H La H H La H H La H H La H H La H H La H H La H H La H H La H H La H H La H H La H", "substrate_atoms": 84, "positions_from_the_learned_potential_A": [[-3.74, -0.72, 6.78], [-2.49, -1.44, 6.78], [-2.51, -1.45, 10.1], [-3.76, -0.73, 10.1], [-3.75, -0.72, 13.47], [-2.5, -1.44, 13.47], [-2.5, -1.44, 16.71], [-3.75, -0.72, 16.71], [-3.76, -0.74, 20.06], [-2.51, -1.46, 20.06], [-2.53, -1.48, 23.33], [-3.78, -0.76, 23.34], [-4.99, 1.44, 6.78], [-3.74, 0.72, 6.78], [-3.76, 0.71, 10.1], [-5.01, 1.44, 10.1], [-5.0, 1.44, 13.47], [-3.75, 0.72, 13.47], [-3.75, 0.72, 16.71], [-5.0, 1.44, 16.71], [-5.01, 1.43, 20.06], [-3.76, 0.71, 20.07], [-3.78, 0.69, 23.31], [-5.03, 1.41, 23.35], [-2.49, 1.44, 6.78], [-1.23, 0.72, 6.78], [-1.26, 0.71, 10.1], [-2.51, 1.44, 10.1], [-2.5, 1.44, 13.47], [-1.25, 0.72, 13.47], [-1.25, 0.72, 16.71], [-2.5, 1.44, 16.71], [-2.51, 1.43, 20.06], [-1.26, 0.71, 20.06], [-1.28, 0.69, 23.3], [-2.53, 1.41, 23.3], [-3.74, 3.61, 6.78], [-2.49, 2.89, 6.78], [-2.51, 2.88, 10.1], [-3.76, 3.6, 10.1], [-3.75, 3.61, 13.47], [-2.5, 2.89, 13.47], [-2.5, 2.89, 16.71], [-3.75, 3.61, 16.71], [-3.76, 3.6, 20.06], [-2.51, 2.88, 20.06], [-2.53, 2.85, 23.34], [-3.78, 3.57, 23.35], [-4.99, -2.89, 6.78], [-4.99, 2.89, 6.78], [-5.01, 2.88, 10.1], [-5.01, -2.9, 10.1], [-5.0, -2.89, 13.47], [-5.0, 2.89, 13.47], [-5.0, 2.89, 16.71], [-5.0, -2.89, 16.71], [-5.01, -2.9, 20.06], [-5.01, 2.88, 20.07], [-5.04, 2.86, 23.34], [-5.03, -2.92, 23.34], [-1.23, 3.61, 6.78], [-4.99, -1.44, 6.78], [-5.01, -1.45, 10.1], [-1.26, 3.6, 10.1], [-1.25, 3.61, 13.47], [-5.0, -1.44, 13.47], [-5.0, -1.44, 16.71], [-1.25, 3.61, 16.71], [-1.26, 3.6, 20.06], [-5.01, -1.46, 20.06], [-5.03, -1.48, 23.35], [-1.28, 3.58, 23.38], [-1.23, -0.72, 6.78], [-1.23, 5.06, 6.78], [-1.26, 5.05, 10.1], [-1.26, -0.73, 10.1], [-1.25, -0.72, 13.47], [-1.25, 5.06, 13.47], [-1.25, 5.06, 16.71], [-1.25, -0.72, 16.71], [-1.26, -0.74, 20.06], [-1.26, 5.04, 20.07], [-1.28, 5.02, 23.34], [-1.28, -0.76, 23.33], [-3.31, 3.72, 38.02], [-2.48, -0.62, 37.02], [-1.64, 5.16, 36.18], [-2.48, -0.62, 34.69], [-1.64, 5.16, 33.75], [-3.31, 3.71, 32.84], [-1.64, 5.16, 31.31], [-3.31, 3.71, 30.41], [-2.48, -0.62, 29.48], [-3.31, 3.71, 27.99], [-2.48, -0.62, 27.15], [-1.64, 5.16, 26.31], [-4.56, 0.1, 38.02], [-4.98, 2.27, 37.02], [-2.89, 1.55, 36.18], [-4.98, 2.27, 34.69], [-2.89, 1.54, 33.75], [-4.56, 0.1, 32.84], [-2.89, 1.55, 31.31], [-4.56, 0.1, 30.41], [-4.98, 2.27, 29.46], [-4.57, 0.11, 27.99], [-4.98, 2.28, 27.12], [-2.9, 1.54, 26.31], [-0.81, 0.83, 38.02], [-1.23, 2.99, 37.02], [-4.14, -2.06, 36.18], [-1.23, 2.99, 34.69], [-4.15, -2.07, 33.75], [-0.81, 0.82, 32.84], [-4.15, -2.06, 31.31], [-0.8, 0.83, 30.41], [-1.23, 2.99, 29.47], [-0.81, 0.83, 27.99], [-1.23, 2.99, 27.13], [-4.15, -2.05, 26.31]], "relaxed_positions_A": [[-3.74, -0.72, 6.78], [-2.49, -1.44, 6.78], [-2.51, -1.45, 10.1], [-3.76, -0.73, 10.1], [-3.75, -0.72, 13.47], [-2.5, -1.44, 13.47], [-2.5, -1.44, 16.71], [-3.75, -0.72, 16.71], [-3.76, -0.74, 20.02], [-2.51, -1.46, 20.03], [-2.53, -1.48, 23.32], [-3.78, -0.75, 23.34], [-4.99, 1.44, 6.78], [-3.74, 0.72, 6.78], [-3.76, 0.71, 10.1], [-5.01, 1.44, 10.1], [-5.0, 1.44, 13.47], [-3.75, 0.72, 13.47], [-3.75, 0.72, 16.71], [-5.0, 1.44, 16.71], [-5.01, 1.43, 20.02], [-3.76, 0.71, 20.02], [-3.78, 0.69, 23.33], [-5.03, 1.41, 23.38], [-2.49, 1.44, 6.78], [-1.23, 0.72, 6.78], [-1.26, 0.71, 10.1], [-2.51, 1.44, 10.1], [-2.5, 1.44, 13.47], [-1.25, 0.72, 13.47], [-1.25, 0.72, 16.71], [-2.5, 1.44, 16.71], [-2.51, 1.43, 20.02], [-1.26, 0.71, 20.02], [-1.28, 0.69, 23.3], [-2.53, 1.41, 23.27], [-3.74, 3.61, 6.78], [-2.49, 2.89, 6.78], [-2.51, 2.88, 10.1], [-3.76, 3.6, 10.1], [-3.75, 3.61, 13.47], [-2.5, 2.89, 13.47], [-2.5, 2.89, 16.71], [-3.75, 3.61, 16.71], [-3.76, 3.6, 20.02], [-2.51, 2.87, 20.02], [-2.53, 2.85, 23.34], [-3.78, 3.58, 23.33], [-4.99, -2.89, 6.78], [-4.99, 2.89, 6.78], [-5.01, 2.88, 10.1], [-5.01, -2.9, 10.1], [-5.0, -2.89, 13.47], [-5.0, 2.89, 13.47], [-5.0, 2.89, 16.71], [-5.0, -2.89, 16.71], [-5.01, -2.9, 20.02], [-5.01, 2.87, 20.03], [-5.03, 2.86, 23.33], [-5.03, -2.92, 23.31], [-1.23, 3.61, 6.78], [-4.99, -1.44, 6.78], [-5.01, -1.45, 10.1], [-1.26, 3.6, 10.1], [-1.25, 3.61, 13.47], [-5.0, -1.44, 13.47], [-5.0, -1.44, 16.71], [-1.25, 3.61, 16.71], [-1.26, 3.6, 20.02], [-5.01, -1.46, 20.03], [-5.03, -1.48, 23.36], [-1.28, 3.58, 23.4], [-1.23, -0.72, 6.78], [-1.23, 5.06, 6.78], [-1.26, 5.05, 10.1], [-1.26, -0.73, 10.1], [-1.25, -0.72, 13.47], [-1.25, 5.06, 13.47], [-1.25, 5.06, 16.71], [-1.25, -0.72, 16.71], [-1.26, -0.74, 20.02], [-1.26, 5.04, 20.03], [-1.28, 5.03, 23.4], [-1.28, -0.75, 23.33], [-3.31, 3.72, 38.0], [-2.48, -0.62, 37.0], [-1.64, 5.16, 36.16], [-2.48, -0.62, 34.67], [-1.64, 5.16, 33.73], [-3.31, 3.72, 32.83], [-1.64, 5.16, 31.3], [-3.31, 3.72, 30.39], [-2.48, -0.62, 29.47], [-3.31, 3.72, 27.97], [-2.48, -0.62, 27.13], [-1.64, 5.16, 26.18], [-4.56, 0.11, 38.0], [-4.98, 2.27, 37.0], [-2.89, 1.55, 36.16], [-4.98, 2.27, 34.67], [-2.9, 1.55, 33.73], [-4.56, 0.1, 32.83], [-2.9, 1.55, 31.3], [-4.57, 0.1, 30.39], [-4.98, 2.27, 29.47], [-4.56, 0.1, 27.97], [-4.98, 2.27, 27.14], [-2.9, 1.55, 26.19], [-0.81, 0.83, 38.0], [-1.23, 2.99, 37.0], [-4.14, -2.06, 36.16], [-1.23, 2.99, 34.67], [-4.15, -2.07, 33.73], [-0.81, 0.83, 32.83], [-4.15, -2.06, 31.3], [-0.81, 0.83, 30.39], [-1.23, 2.99, 29.46], [-0.81, 0.83, 27.97], [-1.23, 2.99, 27.13], [-4.14, -2.06, 26.17]], "largest_force_eV_per_A": 0.031}, "run_times": ["structure search with the learned potential PET-MAD and D3 (120 atoms): 294 s on 16 vCPUs (Intel Xeon).", "r²SCAN+rVV10 potentials and edges of a bulk crystal in our DFT code (4 atoms): 3 s on 16 vCPUs (AMD EPYC).", "HSE06 band edges of a bulk crystal in our DFT code (4 atoms): 4 s on 16 vCPUs (AMD EPYC).", "r²SCAN+rVV10 relaxation of a slab in our DFT code, 3 runs (36 to 120 atoms): 49 to 269 s each on 16 vCPUs (AMD EPYC, Intel Xeon).", "r²SCAN+rVV10 single point of a slab in our DFT code, 3 runs (36 to 120 atoms): 27 to 110 s each on 16 vCPUs (AMD EPYC, Intel Xeon)."]}